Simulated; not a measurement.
{"material": "P6₃/mmc Tc(10-10) on Pnma GeS(100)", "family": "metals on semiconductors and insulators", "design": {"substrate": "GeS", "film": "Tc", "fit": 1}, "method": "One abrupt interface between two stoichiometric slabs in vacuum, at 0 K, with the film strained to the substrate. Each crystal was relaxed beforehand in r²SCAN+rVV10 in VASP. The learned potential PET-MAD ranked its faces and endings, and with D3 chose the arrangement, and but for a ferromagnet set the film's thinning and inner displacements and each slab's far face, which DFT holds as they are. r²SCAN+rVV10 in our DFT code (PAW, 480 eV, dipole correction) relaxed up to 6 Å on each side of the interface, and the same atoms of each slab alone, for up to three pairs of endings. The values are those of the pair with the highest work of separation less what its two cuts cost in the potential. Band edges are those of the unstrained bulk crystals in HSE06, plus any spin–orbit shift from r²SCAN in VASP, lined up by the atoms' potentials in each slab's middle, and followed to the interface along any field there.", "check_against_measurements": {"summary": "The barriers were compared with published measurements on 249 pairs, whatever face was measured and with a pair's two barriers related by its measured gap, and were 0.45 eV off for electrons and 0.53 for holes (root mean square), with the largest misses on wide gaps. Their differences between two substrates under one metal beat predicting none, though for electrons only narrowly without the gaps of over 5 eV, but those between two metals on one substrate didn't: they were 0.44 eV off against 0.38, though 70% of those measured at 0.2 eV or more had the right sign. The works were compared with those of 62 pairs, mostly from liquid drops on ceramics or glass and then raised by 28% (the median by which the solid metals' calculated surface energies exceed their liquids' measured surface tensions), and were 0.76 J/m² too high on average, most of all on nitrides, SiC and diamond, and their differences were worse than predicting none (1.04 against 0.54 J/m²). The dipole is unchecked. Where two metals' barriers were calculated to differ by 0.65 eV or more, the measured difference was typically a third of that, so a ranking of metals is the calculation's, and may not hold in real contacts. The 25 electron barriers that were calculated at 0.6 eV or less, with 1.5 eV or more for holes, were 0.5 eV too low on average. About a fifth of the library was added after this comparison: most of its magnets, ordered alloys and semimetals, every crystal of over 24 atoms, and those with Pr, Nd or a noble gas. Eleven electron barriers with those metals, seven of them Cr's, were then 0.77 eV off, or 0.43 without Cr on BN, which was 2.2 eV too low. Three more were stopped unfinished.", "properties": {"electron barrier": {"bar": "missed, with an error in a change of substrate of 0.63 eV, against a bar of 0.40 and 1.31 for predicting no change", "least_change_taken_as_resolved": "0.65 eV"}, "hole barrier": {"bar": "missed, with an error in a change of substrate of 0.80 eV, against a bar of 0.40 and 1.71 for predicting no change", "least_change_taken_as_resolved": "0.8 eV"}}, "failed": {"a barrier's change between two metals on one substrate": "an error of 0.44 eV, against a bar of 0.40 and 0.38 for predicting no change", "work of separation": "an error in a change of 1.04 J/m², against a bar of 0.45 and 0.54 for predicting no change"}}, "known_limit": "Against measurements of liquid metals on crystals with a gap, this method's works of separation did worse than predicting no change. They are those of ideal, clean faces, and can be many times the measured ones, above all on diamond, SiC and nitrides.", "warnings": ["Nothing tests whether the two crystals would react, or whether this interface could be grown. Other faces, endings or oxygen contents can give very different values."], "substrate": {"formula": "GeS", "space_group": "Pnma", "lattice_lengths_A": [10.519, 3.602, 4.409], "face": "(100)", "cells_in_the_ending": 1, "outer_planes_before_relaxing": "GeS, GeS at 2.5 Å", "hse06_gap_eV": 1.69, "spin_orbit_coupling_included": true, "bare_ionisation_energy_eV": 5.16, "bare_electron_affinity_eV": 3.47}, "film": {"formula": "Tc", "space_group": "P6_3/mmc", "lattice_lengths_A": [2.733, 2.733, 4.377], "face": "(10-10)", "cells_in_the_ending": 1, "outer_planes_before_relaxing": "Tc, Tc at 0.8 Å, Tc at 2.4 Å", "bare_work_function_eV": 4.62}, "fit": "4 cells of Tc(10-10) on 3 of GeS(100), with [0001] along [001], in 47.6 Å² and 100 atoms; the film is strained by +0.8% and −1.2% in the plane and +0.6% along its normal", "values": {"electron_barrier_eV": 0.63, "hole_barrier_eV": 1.06, "work_of_separation_J_per_m2": 2.51, "shortest_distance_across_A": 2.38, "interface_dipole_eV": 0.52}, "standard_errors": {}, "definitions": {"electron_barrier_eV": "The substrate's conduction edge less the Fermi level.", "hole_barrier_eV": "The Fermi level less the substrate's valence edge.", "work_of_separation_J_per_m2": "The energy to part the interface into two relaxed slabs, with the film still strained.", "shortest_distance_across_A": "The shortest distance between an atom of the substrate and one of the film.", "interface_dipole_eV": "How far joining raises the film's levels against the substrate's, from where a common vacuum level puts them."}, "search": ["the learned potential PET-MAD, with D3's dispersion, relaxed 32 placings, and has a work of separation of 2.65 J/m² for this one", "GeS ends, before relaxing and in one cell of its face, in GeS, GeS at 2.5 Å", "Tc ends, before relaxing and in one cell of its face, in Tc, Tc at 0.8 Å, Tc at 2.4 Å"], "other_endings": [], "bonding": "shortest distance across 2.38 Å (Tc–S, the film's atom first); contacts within 1.17 times their covalent radii and 0.7 Å of both atoms' shortest: Tc–S 10.5 per nm² at 2.38–2.50 Å, Tc–Ge 21.0 per nm² at 2.43–2.83 Å", "structure": {"cell_A": [[0.0, 4.409, 0.0], [-10.806, 0.0, 0.0], [0.0, 0.0, 50.4]], "symbols": "Ge S S Ge Ge S S Ge Ge S S Ge Ge S S Ge Ge S S Ge Ge S S Ge Ge S S Ge Ge S S Ge Ge S S Ge Ge S S Ge Ge S S Ge Ge S S Ge Ge S S Ge Ge S S Ge Ge S S Ge Tc Tc Tc Tc Tc Tc Tc Tc Tc Tc Tc Tc Tc Tc Tc Tc Tc Tc Tc Tc Tc Tc Tc Tc Tc Tc Tc Tc Tc Tc Tc Tc Tc Tc Tc Tc Tc Tc Tc Tc", "substrate_atoms": 60, "positions_from_the_learned_potential_A": [[-4.5, 2.65, 7.31], [-6.3, 4.25, 7.62], [-4.5, 2.06, 9.65], [-6.3, 0.46, 9.95], [-4.5, 3.83, 12.67], [-6.3, 2.24, 12.97], [-4.5, 0.03, 15.04], [-6.3, 1.63, 15.33], [-4.5, 2.78, 17.93], [-6.3, 4.38, 18.23], [-4.5, 2.17, 20.3], [-6.3, 0.58, 20.59], [-4.5, 3.83, 23.19], [-6.3, 2.24, 23.48], [-4.5, 0.03, 25.55], [-6.3, 1.63, 25.85], [-4.56, 2.71, 28.56], [-6.3, 4.34, 28.8], [-4.6, 2.08, 30.99], [-6.3, 0.46, 31.3], [-0.9, 2.65, 7.31], [-2.7, 4.25, 7.62], [-0.9, 2.06, 9.65], [-2.7, 0.46, 9.95], [-0.9, 3.83, 12.67], [-2.7, 2.24, 12.97], [-0.9, 0.03, 15.04], [-2.7, 1.63, 15.33], [-0.9, 2.78, 17.93], [-2.7, 4.38, 18.23], [-0.9, 2.17, 20.3], [-2.7, 0.58, 20.59], [-0.9, 3.83, 23.19], [-2.7, 2.24, 23.48], [-0.9, 0.03, 25.55], [-2.7, 1.63, 25.85], [-0.9, 2.64, 28.42], [-2.71, 4.17, 28.98], [-0.89, 1.8, 30.74], [-2.41, 0.03, 31.35], [-8.11, 2.65, 7.31], [-9.9, 4.25, 7.62], [-8.1, 2.06, 9.65], [-9.9, 0.46, 9.95], [-8.1, 3.83, 12.67], [-9.91, 2.24, 12.97], [-8.1, 0.03, 15.04], [-9.91, 1.63, 15.33], [-8.1, 2.78, 17.93], [-9.91, 4.38, 18.23], [-8.1, 2.17, 20.3], [-9.91, 0.58, 20.59], [-8.1, 3.83, 23.19], [-9.91, 2.24, 23.48], [-8.1, 0.03, 25.55], [-9.91, 1.63, 25.85], [-8.04, 2.71, 28.56], [-9.89, 4.17, 28.98], [-8.0, 2.08, 30.99], [-10.2, 0.02, 31.34], [-4.95, 0.74, 43.09], [-3.6, 2.94, 42.41], [-3.6, 0.74, 40.86], [-2.25, 2.94, 40.05], [-4.95, 0.74, 38.45], [-3.61, 2.94, 37.66], [-3.61, 0.75, 36.07], [-2.24, 2.95, 35.27], [-4.94, 0.69, 33.77], [-3.63, 2.94, 32.97], [-7.66, 0.74, 43.09], [-6.3, 2.94, 42.41], [-6.3, 0.74, 40.86], [-4.95, 2.94, 40.05], [-7.65, 0.74, 38.45], [-6.3, 2.93, 37.65], [-6.3, 0.73, 36.04], [-4.97, 2.92, 35.24], [-7.65, 0.7, 33.77], [-6.3, 2.87, 32.64], [-10.36, 0.74, 43.09], [-9.0, 2.94, 42.41], [-9.01, 0.74, 40.86], [-7.65, 2.94, 40.05], [-10.35, 0.74, 38.45], [-9.0, 2.94, 37.65], [-9.0, 0.75, 36.06], [-7.64, 2.92, 35.24], [-10.35, 0.77, 33.79], [-8.97, 2.95, 32.96], [-2.25, 0.74, 43.09], [-0.89, 2.94, 42.41], [-0.9, 0.74, 40.86], [-10.36, 2.94, 40.05], [-2.25, 0.74, 38.45], [-0.9, 2.95, 37.67], [-0.9, 0.75, 36.09], [-10.37, 2.95, 35.27], [-2.25, 0.77, 33.79], [-0.9, 2.97, 32.76]], "relaxed_positions_A": [[-4.5, 2.65, 7.31], [-6.3, 4.25, 7.62], [-4.5, 2.06, 9.65], [-6.3, 0.46, 9.95], [-4.5, 3.83, 12.67], [-6.3, 2.24, 12.97], [-4.5, 0.03, 15.04], [-6.3, 1.63, 15.33], [-4.5, 2.78, 17.93], [-6.3, 4.38, 18.23], [-4.5, 2.17, 20.3], [-6.3, 0.58, 20.59], [-4.5, 3.83, 23.19], [-6.3, 2.24, 23.48], [-4.5, 0.03, 25.55], [-6.3, 1.63, 25.85], [-4.57, 2.75, 28.52], [-6.3, 4.38, 28.76], [-4.62, 2.15, 30.96], [-6.3, 0.54, 31.25], [-0.9, 2.65, 7.31], [-2.7, 4.25, 7.62], [-0.9, 2.06, 9.65], [-2.7, 0.46, 9.95], [-0.9, 3.83, 12.67], [-2.7, 2.24, 12.97], [-0.9, 0.03, 15.04], [-2.7, 1.63, 15.33], [-0.9, 2.78, 17.93], [-2.7, 4.38, 18.23], [-0.9, 2.17, 20.3], [-2.7, 0.58, 20.59], [-0.9, 3.83, 23.19], [-2.7, 2.24, 23.48], [-0.9, 0.03, 25.55], [-2.7, 1.63, 25.85], [-0.9, 2.63, 28.39], [-2.7, 4.18, 28.91], [-0.9, 1.81, 30.74], [-2.37, 0.01, 31.3], [-8.11, 2.65, 7.31], [-9.9, 4.25, 7.62], [-8.1, 2.06, 9.65], [-9.9, 0.46, 9.95], [-8.1, 3.83, 12.67], [-9.91, 2.24, 12.97], [-8.1, 0.03, 15.04], [-9.91, 1.63, 15.33], [-8.1, 2.78, 17.93], [-9.91, 4.38, 18.23], [-8.1, 2.17, 20.3], [-9.91, 0.58, 20.59], [-8.1, 3.83, 23.19], [-9.91, 2.24, 23.48], [-8.1, 0.03, 25.55], [-9.91, 1.63, 25.85], [-8.03, 2.75, 28.52], [-9.91, 4.19, 28.91], [-7.99, 2.15, 30.96], [-10.24, 0.01, 31.3], [-4.95, 0.8, 43.04], [-3.6, 3.0, 42.35], [-3.6, 0.8, 40.81], [-2.25, 3.0, 40.0], [-4.95, 0.8, 38.4], [-3.6, 2.99, 37.58], [-3.62, 0.82, 36.03], [-2.24, 3.03, 35.2], [-4.94, 0.76, 33.72], [-3.64, 3.03, 32.96], [-7.66, 0.8, 43.04], [-6.3, 3.0, 42.35], [-6.3, 0.8, 40.81], [-4.95, 3.0, 40.0], [-7.65, 0.8, 38.4], [-6.3, 2.98, 37.59], [-6.3, 0.8, 36.01], [-4.95, 2.99, 35.19], [-7.66, 0.76, 33.72], [-6.3, 2.94, 32.62], [-10.36, 0.8, 43.04], [-9.0, 3.0, 42.35], [-9.01, 0.8, 40.81], [-7.65, 3.0, 40.0], [-10.35, 0.8, 38.4], [-9.0, 2.99, 37.58], [-8.98, 0.82, 36.03], [-7.65, 2.99, 35.19], [-10.35, 0.83, 33.76], [-8.97, 3.03, 32.95], [-2.25, 0.8, 43.04], [-0.89, 3.0, 42.35], [-0.9, 0.8, 40.81], [-10.36, 3.0, 40.0], [-2.25, 0.8, 38.4], [-0.9, 3.01, 37.6], [-0.9, 0.84, 36.05], [-10.37, 3.03, 35.2], [-2.25, 0.83, 33.76], [-0.9, 3.0, 32.8]], "largest_force_eV_per_A": 0.058}, "run_times": ["structure search with the learned potential PET-MAD and D3 (100 atoms): 192 s on 16 vCPUs (AMD EPYC).", "r²SCAN+rVV10 potentials and edges of a bulk crystal in our DFT code (8 atoms): 6 s on 16 vCPUs (Intel Xeon).", "HSE06 band edges of a bulk crystal in our DFT code (8 atoms): 6 s on 16 vCPUs (AMD EPYC).", "r²SCAN+rVV10 relaxation of a slab in our DFT code, 3 runs (40 to 100 atoms): 46 to 380 s each on 16 vCPUs (AMD EPYC, Intel Xeon).", "r²SCAN+rVV10 single point of a slab in our DFT code, 3 runs (40 to 100 atoms): 28 to 275 s each on 16 vCPUs (AMD EPYC, Intel Xeon)."]}